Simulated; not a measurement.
{"series": "Thermal ALD on Rh(100) from Rh(acac)(cod)", "what_changes": "the co-reactant", "about": "These values are gathered from the members' own records, and the series may have further members that aren't given here. A pair of members is compared in the methods that have both. The methods disagree on it if two put it in opposite orders, each by more than any stated margin, and it's otherwise too close to tell if one is within that margin. Signs are counted likewise. A percentage is null where the mean size is within the margin. Agreement between methods doesn't show that they're right.", "quantities": [{"quantity": "the lowest temperature at which the film grows, limited or not, in K", "methods_and_checks": ["Our own mean-field simulations of thermal ALD on one face of the film, every 25 °C from 50 to 650 °C, with rate constants from plane-wave DFT: rev-vdW-DF2's structures and vibrations, and each functional's single points. Doses are 10 Pa of the precursor for 2 s and 100 Pa of each co-reactant for 10 s. optB88-vdW is close kin to rev-vdW-DF2, and RPBE has no dispersion, which can give a molecule a false barrier to landing. The model has only the film's own surface and buries free carbon only where a quantity says so, so it can miss the decomposition that ends a real window. It assumes that by-products never return, so that an uphill cycle can run, that a dose of Si or B limits itself, and that just one layer of a compound film can react in a cycle, and mixes freely. It also assumes that H and a co-reactant's own species don't crowd the precursor's, though in DFT's layers they do. Many windows rest on that, so a note gives rev-vdW-DF2's value with shared crowding where it differs. Each cycle has its own list of steps, whose choice can change a carbon-bearing precursor's growth hundreds of times, and decide whether there is any. A full layer can jam, since a step's products need their whole size in it, which can give a false lack of growth. Growth can be very sensitive to those sizes: making one residue 7% smaller cut one cycle's a hundredfold, and giving fragments that differ only in H their own sizes, in place of one, moved some onsets by over 200 K, in several functionals alike. Growth counts as the film's where it's near its composition, the precursor doesn't go on depositing with its residues, and no one foreign solid stays favoured, with over one atom a nm² of its foreign elements on the face, through all the doses (in unlimited growth, the precursor's) of the last cycle, or of most of the last ones where they swing. One usually is after some dose, so a real film may be impure. Growth doesn't count as self-limited where a longer dose of the precursor, or of a co-reactant with Al or Zn, was found to raise the deposit steeply, to several layers. All four functionals put every checked deposition from a halide, a carbonyl or RuO4 too far uphill, by about half of its enthalpy's mean size, so a lack of growth, or etching, may be false even where they agree. This model missed our pass mark against published processes (70% of each outcome right, and temperatures within 50 K, better than guessing their median and 75% in order). So did an earlier version, whose cases guided its changes. It ran at its own doses, on flat faces, and is fitted to no case, but wasn't built blind to any. Growth counted, self-limited or not, at any temperature that the paper tried, unless one foreign solid stayed favoured. The figures are rev-vdW-DF2's. Its new cases are too few for a pass. Of 6 processes that grew the metal, it grew it in 3, but all of those are just old cases with one more dose. In 6 that grew an oxide or a nitride, it grew no metal, but nothing else either. For 7 precursors, its temperatures of decomposition were a mean 219 K from the published ones (42% of the absolute temperature; +162 K with its sign), or 120 K (23%; +40 K) if their carbon can become graphite, against 85 K for guessing their median. Many of the published ones are only upper bounds, and one is disputed. On the old cases, which are no test of the changes, it grew the metal in 19 of the 24 that did (RPBE in 4, and rev-vdW-DF2 in 2 if every adsorbate crowds every other), and wrongly in 3 of the 11 that didn't. It was off by 78 K (16%; +58 K) in 18 lowest reported temperatures of growth, against 47 K for guessing, and by 267 K (50%; +255 K) in 8 of decomposition, or 126 K (24%; +37 K) with graphite, against 86 K. Temperatures outside 50 to 650 °C count as those ends, and without graphite 9 of the 15 precursors didn't decompose below 650 °C. Most of the processes that grew the metal burn the ligands of Ru, Rh or Ir, and none confirms the model's growth from a chloride, or of a silicide or an aluminide. The model also missed our pass mark on published processes for Co, Cu, Ni, Pt, W and four nitrides, with no silicide or aluminide among them. They were listed beforehand, but the model was then changed after runs on closely related cycles, and a few weren't calculated. In rev-vdW-DF2 it grew the metal in 13 of 15 that did (7 if every adsorbate crowds every other, and 4 in RPBE), though two of those were only a Cu precursor's own decomposition. The count stayed at 13 until more of nitrogen's steps were added, which made it 14, but that came after these results had been seen, so the gain is no test. It grew the metal in just 2 of 12 more that had been set aside as poorer tests. It grew a conducting nitride in 2 of 10 that did, and only from 450 °C. Of 28 that gave an oxide, another nitride or nothing, it wrongly grew the conductor in 11 (4 with that crowding), and nothing in 14. With O₂ or O₃ as the only co-reactant, all 12 processes of Co, Cu, Ni and W really gave oxides, but it gave the metal in 7. It was off by a mean 122 K (23% of the absolute temperature; +89 K with its sign) in 11 lowest reported temperatures of growth, most of all on the nitrides, against 79 K for guessing their median. In 11 temperatures of decomposition, many only bounds and none on Cu or Ni, it was off by 264 K (51%; +264 K), or 135 K (26%; +84 K) with graphite, against 66 K. Those figures count as 650 °C the 2 that didn't grow below that, and the 7 that didn't decompose (1 with graphite)."], "members": [{"member": "Al(CH3)3", "note": "None up to 923 K in rev-vdW-DF2, r²SCAN+rVV10, optB88-vdW and RPBE. The precursor's carbon has no sink in the model's main runs, so any that stays shuts the face, and limits the growth by assumption. A lack of deposition by the precursor alone, or a window's upper end, is therefore no sign that it's stable. In the other limit, if its carbon can also become graphite with no barrier, which may be too easy, the precursor alone first goes on depositing at 275 °C in rev-vdW-DF2. Only bare C atoms and chains become graphite, so any other fragments can jam the face, and delay that by over 100 K."}, {"member": "B2H6", "note": "None up to 923 K in rev-vdW-DF2, r²SCAN+rVV10, optB88-vdW and RPBE. The precursor's carbon has no sink in the model's main runs, so any that stays shuts the face, and limits the growth by assumption. A lack of deposition by the precursor alone, or a window's upper end, is therefore no sign that it's stable. In the other limit, if its carbon can also become graphite with no barrier, which may be too easy, the precursor alone first goes on depositing at 275 °C in rev-vdW-DF2. Only bare C atoms and chains become graphite, so any other fragments can jam the face, and delay that by over 100 K. Near or below the simulated amounts of B* and C*, DFT's layers rebuild the face or react, so their saturation is unsure, and a real face may go on reacting."}, {"member": "CH3OH", "note": "None up to 923 K in rev-vdW-DF2, r²SCAN+rVV10, optB88-vdW and RPBE. The precursor's carbon has no sink in the model's main runs, so any that stays shuts the face, and limits the growth by assumption. A lack of deposition by the precursor alone, or a window's upper end, is therefore no sign that it's stable. In the other limit, if its carbon can also become graphite with no barrier, which may be too easy, the precursor alone first goes on depositing at 275 °C in rev-vdW-DF2. Only bare C atoms and chains become graphite, so any other fragments can jam the face, and delay that by over 100 K."}, {"member": "H2", "note": "None up to 923 K in rev-vdW-DF2, optB88-vdW and RPBE. The cycles already deposit from 523 K in optB88-vdW (solid C), and only the favouring of that solid keeps this from counting. How much of it would form wasn't calculated. The precursor's carbon has no sink in the model's main runs, so any that stays shuts the face, and limits the growth by assumption. A lack of deposition by the precursor alone, or a window's upper end, is therefore no sign that it's stable. In the other limit, if its carbon can also become graphite with no barrier, which may be too easy, the precursor alone first goes on depositing at 275 °C in rev-vdW-DF2. Only bare C atoms and chains become graphite, so any other fragments can jam the face, and delay that by over 100 K.", "r²SCAN+rVV10": 573.0}, {"member": "H2O", "note": "None up to 923 K in RPBE. With shared crowding, 848 K. At 325 °C rev-vdW-DF2 favours solid C after Rh(acac)(cod), by 0.65 eV an atom. The model keeps such atoms on top, for another dose to remove, so a real film may be less pure, or that solid. The precursor's carbon has no sink in the model's main runs, so any that stays shuts the face, and limits the growth by assumption. A lack of deposition by the precursor alone, or a window's upper end, is therefore no sign that it's stable. In the other limit, if its carbon can also become graphite with no barrier, which may be too easy, the precursor alone first goes on depositing at 275 °C in rev-vdW-DF2. Only bare C atoms and chains become graphite, so any other fragments can jam the face, and delay that by over 100 K. Near or below the simulated amounts of O*, DFT's layers rebuild the face or react, so their saturation is unsure, and a real face may go on reacting.", "rev-vdW-DF2": 523.0, "r²SCAN+rVV10": 548.0, "optB88-vdW": 498.0}, {"member": "HCOOH", "note": "None up to 923 K in RPBE. With shared crowding, 923 K. The cycles already deposit from 623 K in rev-vdW-DF2 (solid C), 648 K in r²SCAN+rVV10 (solid C) and 598 K in optB88-vdW (solid C), and only the favouring of that solid keeps this from counting. How much of it would form wasn't calculated. At 400 °C rev-vdW-DF2 favours solid C after Rh(acac)(cod), by 0.64 eV an atom. The model keeps such atoms on top, for another dose to remove, so a real film may be less pure, or that solid. The precursor's carbon has no sink in the model's main runs, so any that stays shuts the face, and limits the growth by assumption. A lack of deposition by the precursor alone, or a window's upper end, is therefore no sign that it's stable. In the other limit, if its carbon can also become graphite with no barrier, which may be too easy, the precursor alone first goes on depositing at 275 °C in rev-vdW-DF2. Only bare C atoms and chains become graphite, so any other fragments can jam the face, and delay that by over 100 K. At 350 °C in r²SCAN+rVV10; 300 to 375 °C in optB88-vdW the cycles don't settle, but swing, and their mean is given. Such swings need the model's uniform layer, and may not be real.", "rev-vdW-DF2": 673.0, "r²SCAN+rVV10": 723.0, "optB88-vdW": 648.0}, {"member": "N2H4", "note": "None up to 923 K in RPBE. With shared crowding, 773 K. The cycles already deposit from 673 K in optB88-vdW (solid C), and only the favouring of that solid keeps this from counting. How much of it would form wasn't calculated. At 400 °C rev-vdW-DF2 favours solid C after Rh(acac)(cod), by 0.64 eV an atom. The model keeps such atoms on top, for another dose to remove, so a real film may be less pure, or that solid. The precursor's carbon has no sink in the model's main runs, so any that stays shuts the face, and limits the growth by assumption. A lack of deposition by the precursor alone, or a window's upper end, is therefore no sign that it's stable. In the other limit, if its carbon can also become graphite with no barrier, which may be too easy, the precursor alone first goes on depositing at 275 °C in rev-vdW-DF2. Only bare C atoms and chains become graphite, so any other fragments can jam the face, and delay that by over 100 K. At 350 to 400 °C in optB88-vdW the cycles don't settle, but swing, and their mean is given. Such swings need the model's uniform layer, and may not be real.", "rev-vdW-DF2": 673.0, "r²SCAN+rVV10": 698.0, "optB88-vdW": 698.0}, {"member": "NH3", "note": "None up to 923 K in RPBE. With shared crowding, none. The cycles already deposit from 748 K in optB88-vdW (solid C), and only the favouring of that solid keeps this from counting. How much of it would form wasn't calculated. At 475 °C rev-vdW-DF2 favours solid C after Rh(acac)(cod), by 0.65 eV an atom. The model keeps such atoms on top, for another dose to remove, so a real film may be less pure, or that solid. The precursor's carbon has no sink in the model's main runs, so any that stays shuts the face, and limits the growth by assumption. A lack of deposition by the precursor alone, or a window's upper end, is therefore no sign that it's stable. In the other limit, if its carbon can also become graphite with no barrier, which may be too easy, the precursor alone first goes on depositing at 275 °C in rev-vdW-DF2. Only bare C atoms and chains become graphite, so any other fragments can jam the face, and delay that by over 100 K. At 400 °C in optB88-vdW the cycles don't settle, but swing, and their mean is given. Such swings need the model's uniform layer, and may not be real. Near or below the simulated amounts of N*, DFT's layers rebuild the face or react, so their saturation is unsure, and a real face may go on reacting.", "rev-vdW-DF2": 748.0, "r²SCAN+rVV10": 773.0, "optB88-vdW": 798.0}, {"member": "O2", "note": "None up to 923 K in RPBE. With shared crowding, 573 K. At 275 °C rev-vdW-DF2 favours solid C after Rh(acac)(cod), by 0.50 eV an atom; and RhO2 after O2, by 0.46 eV an atom. The model keeps such atoms on top, for another dose to remove, so a real film may be less pure, or that solid. The precursor's carbon has no sink in the model's main runs, so any that stays shuts the face, and limits the growth by assumption. A lack of deposition by the precursor alone, or a window's upper end, is therefore no sign that it's stable. In the other limit, if its carbon can also become graphite with no barrier, which may be too easy, the precursor alone first goes on depositing at 275 °C in rev-vdW-DF2. Only bare C atoms and chains become graphite, so any other fragments can jam the face, and delay that by over 100 K. RhO2 leaves as fast as its vapour pressure in the model allows at 350 to 425 °C in RPBE. That rate is an upper bound, and the pressure can be several powers of ten off, so any etching, onset or end of growth there is unsure. Up to 400 °C the film is etched as RhO2 in only some functionals (375 to 400 °C in RPBE), so that may be their error. At 375 °C that gas's vapour pressure is about 1e-17 Pa in rev-vdW-DF2, 1e-23 Pa in r²SCAN+rVV10, 1e-18 Pa in optB88-vdW and 1e-5 Pa in RPBE. Near or below the simulated amounts of O*, DFT's layers rebuild the face or react, so their saturation is unsure, and a real face may go on reacting.", "rev-vdW-DF2": 423.0, "r²SCAN+rVV10": 448.0, "optB88-vdW": 423.0}, {"member": "O2 and then H2", "note": "None up to 923 K in RPBE. With shared crowding, 498 K. At 275 °C rev-vdW-DF2 favours solid C after Rh(acac)(cod), by 0.49 eV an atom; and RhO2 after O2, by 0.46 eV an atom. The model keeps such atoms on top, for another dose to remove, so a real film may be less pure, or that solid. The precursor's carbon has no sink in the model's main runs, so any that stays shuts the face, and limits the growth by assumption. A lack of deposition by the precursor alone, or a window's upper end, is therefore no sign that it's stable. In the other limit, if its carbon can also become graphite with no barrier, which may be too easy, the precursor alone first goes on depositing at 275 °C in rev-vdW-DF2. Only bare C atoms and chains become graphite, so any other fragments can jam the face, and delay that by over 100 K. RhO2 leaves as fast as its vapour pressure in the model allows at 350 to 425 °C in RPBE. That rate is an upper bound, and the pressure can be several powers of ten off, so any etching, onset or end of growth there is unsure. Up to 400 °C the film is etched as RhO2 in only some functionals (375 to 400 °C in RPBE), so that may be their error. At 375 °C that gas's vapour pressure is about 1e-17 Pa in rev-vdW-DF2, 1e-23 Pa in r²SCAN+rVV10, 1e-18 Pa in optB88-vdW and 1e-5 Pa in RPBE. Near or below the simulated amounts of O*, DFT's layers rebuild the face or react, so their saturation is unsure, and a real face may go on reacting.", "rev-vdW-DF2": 423.0, "r²SCAN+rVV10": 448.0, "optB88-vdW": 423.0}, {"member": "O3", "note": "None up to 923 K in RPBE. With shared crowding, 573 K. At 275 °C rev-vdW-DF2 favours solid C after Rh(acac)(cod), by 0.50 eV an atom; and RhO2 after O3, by 0.46 eV an atom. The model keeps such atoms on top, for another dose to remove, so a real film may be less pure, or that solid. The precursor's carbon has no sink in the model's main runs, so any that stays shuts the face, and limits the growth by assumption. A lack of deposition by the precursor alone, or a window's upper end, is therefore no sign that it's stable. In the other limit, if its carbon can also become graphite with no barrier, which may be too easy, the precursor alone first goes on depositing at 275 °C in rev-vdW-DF2. Only bare C atoms and chains become graphite, so any other fragments can jam the face, and delay that by over 100 K. RhO2 leaves as fast as its vapour pressure in the model allows at 350 to 450 °C in RPBE. That rate is an upper bound, and the pressure can be several powers of ten off, so any etching, onset or end of growth there is unsure. Up to 400 °C the film is etched as RhO2 in only some functionals (375 to 400 °C in RPBE), so that may be their error. At 375 °C that gas's vapour pressure is about 1e-17 Pa in rev-vdW-DF2, 1e-23 Pa in r²SCAN+rVV10, 1e-18 Pa in optB88-vdW and 1e-5 Pa in RPBE. Near or below the simulated amounts of O*, DFT's layers rebuild the face or react, so their saturation is unsure, and a real face may go on reacting.", "rev-vdW-DF2": 423.0, "r²SCAN+rVV10": 448.0, "optB88-vdW": 423.0}, {"member": "O3 and then H2", "note": "None up to 923 K in RPBE. With shared crowding, 498 K. At 275 °C rev-vdW-DF2 favours solid C after Rh(acac)(cod), by 0.49 eV an atom; and RhO2 after O3, by 0.46 eV an atom. The model keeps such atoms on top, for another dose to remove, so a real film may be less pure, or that solid. The precursor's carbon has no sink in the model's main runs, so any that stays shuts the face, and limits the growth by assumption. A lack of deposition by the precursor alone, or a window's upper end, is therefore no sign that it's stable. In the other limit, if its carbon can also become graphite with no barrier, which may be too easy, the precursor alone first goes on depositing at 275 °C in rev-vdW-DF2. Only bare C atoms and chains become graphite, so any other fragments can jam the face, and delay that by over 100 K. RhO2 leaves as fast as its vapour pressure in the model allows at 350 to 450 °C in RPBE. That rate is an upper bound, and the pressure can be several powers of ten off, so any etching, onset or end of growth there is unsure. Up to 400 °C the film is etched as RhO2 in only some functionals (375 to 400 °C in RPBE), so that may be their error. At 375 °C that gas's vapour pressure is about 1e-17 Pa in rev-vdW-DF2, 1e-23 Pa in r²SCAN+rVV10, 1e-18 Pa in optB88-vdW and 1e-5 Pa in RPBE. Near or below the simulated amounts of O*, DFT's layers rebuild the face or react, so their saturation is unsure, and a real face may go on reacting.", "rev-vdW-DF2": 423.0, "r²SCAN+rVV10": 448.0, "optB88-vdW": 423.0}, {"member": "Si2H6", "note": "None up to 923 K in rev-vdW-DF2, r²SCAN+rVV10, optB88-vdW and RPBE. The precursor's carbon has no sink in the model's main runs, so any that stays shuts the face, and limits the growth by assumption. A lack of deposition by the precursor alone, or a window's upper end, is therefore no sign that it's stable. In the other limit, if its carbon can also become graphite with no barrier, which may be too easy, the precursor alone first goes on depositing at 275 °C in rev-vdW-DF2. Only bare C atoms and chains become graphite, so any other fragments can jam the face, and delay that by over 100 K. Near or below the simulated amounts of C*, DFT's layers rebuild the face or react, so their saturation is unsure, and a real face may go on reacting."}, {"member": "SiH4", "note": "None up to 923 K in rev-vdW-DF2, r²SCAN+rVV10, optB88-vdW and RPBE. The precursor's carbon has no sink in the model's main runs, so any that stays shuts the face, and limits the growth by assumption. A lack of deposition by the precursor alone, or a window's upper end, is therefore no sign that it's stable. In the other limit, if its carbon can also become graphite with no barrier, which may be too easy, the precursor alone first goes on depositing at 275 °C in rev-vdW-DF2. Only bare C atoms and chains become graphite, so any other fragments can jam the face, and delay that by over 100 K. Near or below the simulated amounts of C*, DFT's layers rebuild the face or react, so their saturation is unsure, and a real face may go on reacting."}], "agreement": {"margin": 25.0, "all methods": {"on_each_member's_sign": {"agree": 8, "disagree": 0}, "on_each_pair's_order": {"agree": 21, "disagree": 0, "too_close_to_tell": 7}}, "rev-vdW-DF2 against r²SCAN+rVV10": {"on_each_member's_sign": {"agree": 8, "disagree": 0}, "on_each_pair's_order": {"agree": 21, "disagree": 0, "too_close_to_tell": 7}, "mean_difference": -28.1, "mean_absolute_difference_as_percent_of_the_mean_size": 5.0, "mean_absolute_difference_in_changes_between_members_as_percent_of_their_mean_size": 3.9}, "optB88-vdW against r²SCAN+rVV10": {"on_each_member's_sign": {"agree": 8, "disagree": 0}, "on_each_pair's_order": {"agree": 21, "disagree": 0, "too_close_to_tell": 7}, "mean_difference": -25.0, "mean_absolute_difference_as_percent_of_the_mean_size": 5.5, "mean_absolute_difference_in_changes_between_members_as_percent_of_their_mean_size": 21.1}}}, {"quantity": "the width of the film's window of self-limited growth up to 400 °C, in K (25 for each temperature in it)", "methods_and_checks": ["Our own mean-field simulations of thermal ALD on one face of the film, every 25 °C from 50 to 650 °C, with rate constants from plane-wave DFT: rev-vdW-DF2's structures and vibrations, and each functional's single points. Doses are 10 Pa of the precursor for 2 s and 100 Pa of each co-reactant for 10 s. optB88-vdW is close kin to rev-vdW-DF2, and RPBE has no dispersion, which can give a molecule a false barrier to landing. The model has only the film's own surface and buries free carbon only where a quantity says so, so it can miss the decomposition that ends a real window. It assumes that by-products never return, so that an uphill cycle can run, that a dose of Si or B limits itself, and that just one layer of a compound film can react in a cycle, and mixes freely. It also assumes that H and a co-reactant's own species don't crowd the precursor's, though in DFT's layers they do. Many windows rest on that, so a note gives rev-vdW-DF2's value with shared crowding where it differs. Each cycle has its own list of steps, whose choice can change a carbon-bearing precursor's growth hundreds of times, and decide whether there is any. A full layer can jam, since a step's products need their whole size in it, which can give a false lack of growth. Growth can be very sensitive to those sizes: making one residue 7% smaller cut one cycle's a hundredfold, and giving fragments that differ only in H their own sizes, in place of one, moved some onsets by over 200 K, in several functionals alike. Growth counts as the film's where it's near its composition, the precursor doesn't go on depositing with its residues, and no one foreign solid stays favoured, with over one atom a nm² of its foreign elements on the face, through all the doses (in unlimited growth, the precursor's) of the last cycle, or of most of the last ones where they swing. One usually is after some dose, so a real film may be impure. Growth doesn't count as self-limited where a longer dose of the precursor, or of a co-reactant with Al or Zn, was found to raise the deposit steeply, to several layers. All four functionals put every checked deposition from a halide, a carbonyl or RuO4 too far uphill, by about half of its enthalpy's mean size, so a lack of growth, or etching, may be false even where they agree. This model missed our pass mark against published processes (70% of each outcome right, and temperatures within 50 K, better than guessing their median and 75% in order). So did an earlier version, whose cases guided its changes. It ran at its own doses, on flat faces, and is fitted to no case, but wasn't built blind to any. Growth counted, self-limited or not, at any temperature that the paper tried, unless one foreign solid stayed favoured. The figures are rev-vdW-DF2's. Its new cases are too few for a pass. Of 6 processes that grew the metal, it grew it in 3, but all of those are just old cases with one more dose. In 6 that grew an oxide or a nitride, it grew no metal, but nothing else either. For 7 precursors, its temperatures of decomposition were a mean 219 K from the published ones (42% of the absolute temperature; +162 K with its sign), or 120 K (23%; +40 K) if their carbon can become graphite, against 85 K for guessing their median. Many of the published ones are only upper bounds, and one is disputed. On the old cases, which are no test of the changes, it grew the metal in 19 of the 24 that did (RPBE in 4, and rev-vdW-DF2 in 2 if every adsorbate crowds every other), and wrongly in 3 of the 11 that didn't. It was off by 78 K (16%; +58 K) in 18 lowest reported temperatures of growth, against 47 K for guessing, and by 267 K (50%; +255 K) in 8 of decomposition, or 126 K (24%; +37 K) with graphite, against 86 K. Temperatures outside 50 to 650 °C count as those ends, and without graphite 9 of the 15 precursors didn't decompose below 650 °C. Most of the processes that grew the metal burn the ligands of Ru, Rh or Ir, and none confirms the model's growth from a chloride, or of a silicide or an aluminide. The model also missed our pass mark on published processes for Co, Cu, Ni, Pt, W and four nitrides, with no silicide or aluminide among them. They were listed beforehand, but the model was then changed after runs on closely related cycles, and a few weren't calculated. In rev-vdW-DF2 it grew the metal in 13 of 15 that did (7 if every adsorbate crowds every other, and 4 in RPBE), though two of those were only a Cu precursor's own decomposition. The count stayed at 13 until more of nitrogen's steps were added, which made it 14, but that came after these results had been seen, so the gain is no test. It grew the metal in just 2 of 12 more that had been set aside as poorer tests. It grew a conducting nitride in 2 of 10 that did, and only from 450 °C. Of 28 that gave an oxide, another nitride or nothing, it wrongly grew the conductor in 11 (4 with that crowding), and nothing in 14. With O₂ or O₃ as the only co-reactant, all 12 processes of Co, Cu, Ni and W really gave oxides, but it gave the metal in 7. It was off by a mean 122 K (23% of the absolute temperature; +89 K with its sign) in 11 lowest reported temperatures of growth, most of all on the nitrides, against 79 K for guessing their median. In 11 temperatures of decomposition, many only bounds and none on Cu or Ni, it was off by 264 K (51%; +264 K), or 135 K (26%; +84 K) with graphite, against 66 K. Those figures count as 650 °C the 2 that didn't grow below that, and the 7 that didn't decompose (1 with graphite)."], "members": [{"member": "Al(CH3)3", "note": "The precursor's carbon has no sink in the model's main runs, so any that stays shuts the face, and limits the growth by assumption. A lack of deposition by the precursor alone, or a window's upper end, is therefore no sign that it's stable. In the other limit, if its carbon can also become graphite with no barrier, which may be too easy, the precursor alone first goes on depositing at 275 °C in rev-vdW-DF2. Only bare C atoms and chains become graphite, so any other fragments can jam the face, and delay that by over 100 K.", "rev-vdW-DF2": 0.0, "r²SCAN+rVV10": 0.0, "optB88-vdW": 0.0, "RPBE": 0.0}, {"member": "B2H6", "note": "The precursor's carbon has no sink in the model's main runs, so any that stays shuts the face, and limits the growth by assumption. A lack of deposition by the precursor alone, or a window's upper end, is therefore no sign that it's stable. In the other limit, if its carbon can also become graphite with no barrier, which may be too easy, the precursor alone first goes on depositing at 275 °C in rev-vdW-DF2. Only bare C atoms and chains become graphite, so any other fragments can jam the face, and delay that by over 100 K. Near or below the simulated amounts of B* and C*, DFT's layers rebuild the face or react, so their saturation is unsure, and a real face may go on reacting.", "rev-vdW-DF2": 0.0, "r²SCAN+rVV10": 0.0, "optB88-vdW": 0.0, "RPBE": 0.0}, {"member": "CH3OH", "note": "The precursor's carbon has no sink in the model's main runs, so any that stays shuts the face, and limits the growth by assumption. A lack of deposition by the precursor alone, or a window's upper end, is therefore no sign that it's stable. In the other limit, if its carbon can also become graphite with no barrier, which may be too easy, the precursor alone first goes on depositing at 275 °C in rev-vdW-DF2. Only bare C atoms and chains become graphite, so any other fragments can jam the face, and delay that by over 100 K.", "rev-vdW-DF2": 0.0, "r²SCAN+rVV10": 0.0, "optB88-vdW": 0.0, "RPBE": 0.0}, {"member": "H2", "note": "The precursor's carbon has no sink in the model's main runs, so any that stays shuts the face, and limits the growth by assumption. A lack of deposition by the precursor alone, or a window's upper end, is therefore no sign that it's stable. In the other limit, if its carbon can also become graphite with no barrier, which may be too easy, the precursor alone first goes on depositing at 275 °C in rev-vdW-DF2. Only bare C atoms and chains become graphite, so any other fragments can jam the face, and delay that by over 100 K.", "rev-vdW-DF2": 0.0, "r²SCAN+rVV10": 125.0, "optB88-vdW": 0.0, "RPBE": 0.0}, {"member": "H2O", "note": "With shared crowding, 0 K. The precursor's own deposition leaves 25 K of rev-vdW-DF2's window if its carbon can also become graphite with no barrier. At 325 °C rev-vdW-DF2 favours solid C after Rh(acac)(cod), by 0.65 eV an atom. The model keeps such atoms on top, for another dose to remove, so a real film may be less pure, or that solid. The precursor's carbon has no sink in the model's main runs, so any that stays shuts the face, and limits the growth by assumption. A lack of deposition by the precursor alone, or a window's upper end, is therefore no sign that it's stable. In the other limit, if its carbon can also become graphite with no barrier, which may be too easy, the precursor alone first goes on depositing at 275 °C in rev-vdW-DF2. Only bare C atoms and chains become graphite, so any other fragments can jam the face, and delay that by over 100 K. Near or below the simulated amounts of O*, DFT's layers rebuild the face or react, so their saturation is unsure, and a real face may go on reacting.", "rev-vdW-DF2": 175.0, "r²SCAN+rVV10": 150.0, "optB88-vdW": 200.0, "RPBE": 0.0}, {"member": "HCOOH", "note": "With shared crowding, 0 K. The precursor's own deposition leaves 0 K of rev-vdW-DF2's window if its carbon can also become graphite with no barrier. At 400 °C rev-vdW-DF2 favours solid C after Rh(acac)(cod), by 0.64 eV an atom. The model keeps such atoms on top, for another dose to remove, so a real film may be less pure, or that solid. The precursor's carbon has no sink in the model's main runs, so any that stays shuts the face, and limits the growth by assumption. A lack of deposition by the precursor alone, or a window's upper end, is therefore no sign that it's stable. In the other limit, if its carbon can also become graphite with no barrier, which may be too easy, the precursor alone first goes on depositing at 275 °C in rev-vdW-DF2. Only bare C atoms and chains become graphite, so any other fragments can jam the face, and delay that by over 100 K. At 350 °C in r²SCAN+rVV10; 300 to 375 °C in optB88-vdW the cycles don't settle, but swing, and their mean is given. Such swings need the model's uniform layer, and may not be real.", "rev-vdW-DF2": 25.0, "r²SCAN+rVV10": 0.0, "optB88-vdW": 50.0, "RPBE": 0.0}, {"member": "N2H4", "note": "With shared crowding, 0 K. The precursor's own deposition leaves 0 K of rev-vdW-DF2's window if its carbon can also become graphite with no barrier. At 400 °C rev-vdW-DF2 favours solid C after Rh(acac)(cod), by 0.64 eV an atom. The model keeps such atoms on top, for another dose to remove, so a real film may be less pure, or that solid. The precursor's carbon has no sink in the model's main runs, so any that stays shuts the face, and limits the growth by assumption. A lack of deposition by the precursor alone, or a window's upper end, is therefore no sign that it's stable. In the other limit, if its carbon can also become graphite with no barrier, which may be too easy, the precursor alone first goes on depositing at 275 °C in rev-vdW-DF2. Only bare C atoms and chains become graphite, so any other fragments can jam the face, and delay that by over 100 K. At 350 to 400 °C in optB88-vdW the cycles don't settle, but swing, and their mean is given. Such swings need the model's uniform layer, and may not be real.", "rev-vdW-DF2": 25.0, "r²SCAN+rVV10": 0.0, "optB88-vdW": 0.0, "RPBE": 0.0}, {"member": "NH3", "note": "The precursor's carbon has no sink in the model's main runs, so any that stays shuts the face, and limits the growth by assumption. A lack of deposition by the precursor alone, or a window's upper end, is therefore no sign that it's stable. In the other limit, if its carbon can also become graphite with no barrier, which may be too easy, the precursor alone first goes on depositing at 275 °C in rev-vdW-DF2. Only bare C atoms and chains become graphite, so any other fragments can jam the face, and delay that by over 100 K. At 400 °C in optB88-vdW the cycles don't settle, but swing, and their mean is given. Such swings need the model's uniform layer, and may not be real. Near or below the simulated amounts of N*, DFT's layers rebuild the face or react, so their saturation is unsure, and a real face may go on reacting.", "rev-vdW-DF2": 0.0, "r²SCAN+rVV10": 0.0, "optB88-vdW": 0.0, "RPBE": 0.0}, {"member": "O2", "note": "With shared crowding, 100 K. The precursor's own deposition leaves 125 K of rev-vdW-DF2's window if its carbon can also become graphite with no barrier. At 275 °C rev-vdW-DF2 favours solid C after Rh(acac)(cod), by 0.50 eV an atom; and RhO2 after O2, by 0.46 eV an atom. The model keeps such atoms on top, for another dose to remove, so a real film may be less pure, or that solid. The precursor's carbon has no sink in the model's main runs, so any that stays shuts the face, and limits the growth by assumption. A lack of deposition by the precursor alone, or a window's upper end, is therefore no sign that it's stable. In the other limit, if its carbon can also become graphite with no barrier, which may be too easy, the precursor alone first goes on depositing at 275 °C in rev-vdW-DF2. Only bare C atoms and chains become graphite, so any other fragments can jam the face, and delay that by over 100 K. RhO2 leaves as fast as its vapour pressure in the model allows at 350 to 425 °C in RPBE. That rate is an upper bound, and the pressure can be several powers of ten off, so any etching, onset or end of growth there is unsure. Up to 400 °C the film is etched as RhO2 in only some functionals (375 to 400 °C in RPBE), so that may be their error. At 375 °C that gas's vapour pressure is about 1e-17 Pa in rev-vdW-DF2, 1e-23 Pa in r²SCAN+rVV10, 1e-18 Pa in optB88-vdW and 1e-5 Pa in RPBE. Near or below the simulated amounts of O*, DFT's layers rebuild the face or react, so their saturation is unsure, and a real face may go on reacting.", "rev-vdW-DF2": 275.0, "r²SCAN+rVV10": 250.0, "optB88-vdW": 275.0, "RPBE": 0.0}, {"member": "O2 and then H2", "note": "With shared crowding, 200 K. The precursor's own deposition leaves 125 K of rev-vdW-DF2's window if its carbon can also become graphite with no barrier. At 275 °C rev-vdW-DF2 favours solid C after Rh(acac)(cod), by 0.49 eV an atom; and RhO2 after O2, by 0.46 eV an atom. The model keeps such atoms on top, for another dose to remove, so a real film may be less pure, or that solid. The precursor's carbon has no sink in the model's main runs, so any that stays shuts the face, and limits the growth by assumption. A lack of deposition by the precursor alone, or a window's upper end, is therefore no sign that it's stable. In the other limit, if its carbon can also become graphite with no barrier, which may be too easy, the precursor alone first goes on depositing at 275 °C in rev-vdW-DF2. Only bare C atoms and chains become graphite, so any other fragments can jam the face, and delay that by over 100 K. RhO2 leaves as fast as its vapour pressure in the model allows at 350 to 425 °C in RPBE. That rate is an upper bound, and the pressure can be several powers of ten off, so any etching, onset or end of growth there is unsure. Up to 400 °C the film is etched as RhO2 in only some functionals (375 to 400 °C in RPBE), so that may be their error. At 375 °C that gas's vapour pressure is about 1e-17 Pa in rev-vdW-DF2, 1e-23 Pa in r²SCAN+rVV10, 1e-18 Pa in optB88-vdW and 1e-5 Pa in RPBE. Near or below the simulated amounts of O*, DFT's layers rebuild the face or react, so their saturation is unsure, and a real face may go on reacting.", "rev-vdW-DF2": 275.0, "r²SCAN+rVV10": 250.0, "optB88-vdW": 275.0, "RPBE": 0.0}, {"member": "O3", "note": "With shared crowding, 100 K. The precursor's own deposition leaves 125 K of rev-vdW-DF2's window if its carbon can also become graphite with no barrier. At 275 °C rev-vdW-DF2 favours solid C after Rh(acac)(cod), by 0.50 eV an atom; and RhO2 after O3, by 0.46 eV an atom. The model keeps such atoms on top, for another dose to remove, so a real film may be less pure, or that solid. The precursor's carbon has no sink in the model's main runs, so any that stays shuts the face, and limits the growth by assumption. A lack of deposition by the precursor alone, or a window's upper end, is therefore no sign that it's stable. In the other limit, if its carbon can also become graphite with no barrier, which may be too easy, the precursor alone first goes on depositing at 275 °C in rev-vdW-DF2. Only bare C atoms and chains become graphite, so any other fragments can jam the face, and delay that by over 100 K. RhO2 leaves as fast as its vapour pressure in the model allows at 350 to 450 °C in RPBE. That rate is an upper bound, and the pressure can be several powers of ten off, so any etching, onset or end of growth there is unsure. Up to 400 °C the film is etched as RhO2 in only some functionals (375 to 400 °C in RPBE), so that may be their error. At 375 °C that gas's vapour pressure is about 1e-17 Pa in rev-vdW-DF2, 1e-23 Pa in r²SCAN+rVV10, 1e-18 Pa in optB88-vdW and 1e-5 Pa in RPBE. Near or below the simulated amounts of O*, DFT's layers rebuild the face or react, so their saturation is unsure, and a real face may go on reacting.", "rev-vdW-DF2": 275.0, "r²SCAN+rVV10": 250.0, "optB88-vdW": 275.0, "RPBE": 0.0}, {"member": "O3 and then H2", "note": "With shared crowding, 200 K. The precursor's own deposition leaves 125 K of rev-vdW-DF2's window if its carbon can also become graphite with no barrier. At 275 °C rev-vdW-DF2 favours solid C after Rh(acac)(cod), by 0.49 eV an atom; and RhO2 after O3, by 0.46 eV an atom. The model keeps such atoms on top, for another dose to remove, so a real film may be less pure, or that solid. The precursor's carbon has no sink in the model's main runs, so any that stays shuts the face, and limits the growth by assumption. A lack of deposition by the precursor alone, or a window's upper end, is therefore no sign that it's stable. In the other limit, if its carbon can also become graphite with no barrier, which may be too easy, the precursor alone first goes on depositing at 275 °C in rev-vdW-DF2. Only bare C atoms and chains become graphite, so any other fragments can jam the face, and delay that by over 100 K. RhO2 leaves as fast as its vapour pressure in the model allows at 350 to 450 °C in RPBE. That rate is an upper bound, and the pressure can be several powers of ten off, so any etching, onset or end of growth there is unsure. Up to 400 °C the film is etched as RhO2 in only some functionals (375 to 400 °C in RPBE), so that may be their error. At 375 °C that gas's vapour pressure is about 1e-17 Pa in rev-vdW-DF2, 1e-23 Pa in r²SCAN+rVV10, 1e-18 Pa in optB88-vdW and 1e-5 Pa in RPBE. Near or below the simulated amounts of O*, DFT's layers rebuild the face or react, so their saturation is unsure, and a real face may go on reacting.", "rev-vdW-DF2": 275.0, "r²SCAN+rVV10": 250.0, "optB88-vdW": 275.0, "RPBE": 0.0}, {"member": "Si2H6", "note": "The precursor's carbon has no sink in the model's main runs, so any that stays shuts the face, and limits the growth by assumption. A lack of deposition by the precursor alone, or a window's upper end, is therefore no sign that it's stable. In the other limit, if its carbon can also become graphite with no barrier, which may be too easy, the precursor alone first goes on depositing at 275 °C in rev-vdW-DF2. Only bare C atoms and chains become graphite, so any other fragments can jam the face, and delay that by over 100 K. Near or below the simulated amounts of C*, DFT's layers rebuild the face or react, so their saturation is unsure, and a real face may go on reacting.", "rev-vdW-DF2": 0.0, "r²SCAN+rVV10": 0.0, "optB88-vdW": 0.0, "RPBE": 0.0}, {"member": "SiH4", "note": "The precursor's carbon has no sink in the model's main runs, so any that stays shuts the face, and limits the growth by assumption. A lack of deposition by the precursor alone, or a window's upper end, is therefore no sign that it's stable. In the other limit, if its carbon can also become graphite with no barrier, which may be too easy, the precursor alone first goes on depositing at 275 °C in rev-vdW-DF2. Only bare C atoms and chains become graphite, so any other fragments can jam the face, and delay that by over 100 K. Near or below the simulated amounts of C*, DFT's layers rebuild the face or react, so their saturation is unsure, and a real face may go on reacting.", "rev-vdW-DF2": 0.0, "r²SCAN+rVV10": 0.0, "optB88-vdW": 0.0, "RPBE": 0.0}], "agreement": {"margin": 25.0, "all methods but RPBE": {"on_each_member's_sign": {"agree": 5, "disagree": 0, "too_close_to_tell": 9}, "on_each_pair's_order": {"agree": 48, "disagree": 1, "too_close_to_tell": 42}}, "all methods": {"on_each_member's_sign": {"agree": 0, "disagree": 0, "too_close_to_tell": 14}, "on_each_pair's_order": {"agree": 0, "disagree": 1, "too_close_to_tell": 90}}, "r²SCAN+rVV10 against rev-vdW-DF2": {"on_each_member's_sign": {"agree": 5, "disagree": 0, "too_close_to_tell": 9}, "on_each_pair's_order": {"agree": 48, "disagree": 0, "too_close_to_tell": 43}, "mean_difference": -3.57, "mean_absolute_difference_as_percent_of_the_mean_size": 22.6, "mean_absolute_difference_in_changes_between_members_as_percent_of_their_mean_size": 23.8}, "optB88-vdW against rev-vdW-DF2": {"on_each_member's_sign": {"agree": 5, "disagree": 0, "too_close_to_tell": 9}, "on_each_pair's_order": {"agree": 49, "disagree": 0, "too_close_to_tell": 42}, "mean_difference": 1.79, "mean_absolute_difference_as_percent_of_the_mean_size": 5.7, "mean_absolute_difference_in_changes_between_members_as_percent_of_their_mean_size": 7.7}, "RPBE against rev-vdW-DF2": {"on_each_member's_sign": {"agree": 0, "disagree": 0, "too_close_to_tell": 14}, "on_each_pair's_order": {"agree": 0, "disagree": 0, "too_close_to_tell": 91}, "mean_difference": -94.6, "mean_absolute_difference_as_percent_of_the_mean_size": 100.0, "mean_absolute_difference_in_changes_between_members_as_percent_of_their_mean_size": 100.0}}}]}